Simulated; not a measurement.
{"formula": "Cu2Cr3SnS8", "space_group": "R-3m", "property": "Bader charges", "method": {"name": "r²SCAN, with Bader's analysis of the density", "program": "our DFT code", "known_error": "In our tests on over 100 crystals, our DFT code's and VASP's mean charges of an element differed by 0.01 e in the median, and by about 0.3 e at most, in perchlorates, where our DFT code's match a calculation with all the electrons."}, "notes": ["A Bader charge is not an oxidation state: in a salt it's usually smaller, and in an alloy it also counts how the atoms share the space.", "Our own script averages the atoms' charges, and gives any maximum of the density on a bond between two like atoms of a non-metal or metalloid to those atoms.", "Electrons between the atoms, as in an electride, count as an atom's unless the density has a maximum there.", "The values leave out spin–orbit coupling.", "The remaining notes are on the crystal's structure and ground state.", "Without a U, r²SCAN can turn an insulating sulfide or selenide with moments into a metal, as r²SCAN did GaV₄S₈ in our tests, though most such metals had no gap in HSE06 either.", "r²SCAN can give a metal moments that are too large, or that the real one lacks, and can choose the wrong order."], "values": {"mean_charges_e": {"Cu": 0.64, "Cr": 1.4, "Sn": 1.69, "S": -0.9}, "mean_basin_volumes_Å3": {"Cu": 13.8, "Cr": 9.6, "Sn": 14.1, "S": 22.6}}, "structure": {"cell": {"a": 7.039, "c": 17.609}, "sites": [["Cu", "6c", 0, 0, 0.3709], ["Cr", "9d", 0.5, 0, 0.5], ["Sn", "3a", 0, 0, 0], ["S", "6c", 0, 0, 0.2415], ["S", "18h", 0.162, 0.838, 0.0904]], "relaxed_in": "r²SCAN", "starting_structure": "a guess, made by putting other elements into another crystal's structure, and relaxing or resizing it with learned potentials"}, "ground_state": {"method": "r²SCAN", "program": "our DFT code", "energy_above_hull_meV_per_atom": 6, "magnetic_order": "antiferromagnetic"}, "notes_on_the_results": {"notes": ["The remaining notes are on the crystal's structure and ground state.", "The ground state's Fermi level lies about 0.3 eV below a gap of about 0.7 eV, with 2 holes between them for every 28 atoms."]}, "run_times": {"this_property": ["Our DFT code, r²SCAN single point with Bader charges (28 atoms, 196 k-points, spin-polarised): 61 s on 16 vCPUs (AMD EPYC)."]}}